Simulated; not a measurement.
{"property": "segregation of a dopant, solute or vacancy to a planar fault", "host": "SiC", "host_structure": "4H", "fault": "stacking fault (4,1) on (0 0 0 1)", "guest": "B on a site of C, at a charge of −1", "series": ["Guests on sites of C at the stacking fault (4,1) on (0 0 0 1) in 4H-SiC"], "definition": "A segregation energy is that of the cell with the guest at a site, less that with it at the reference, 9.8 Å from the fault's middle. A negative one means that the fault binds the guest. The fault's numbers are Zhdanov's, counted towards the Si face. The cell has a uniform background of opposite charge, and no free carriers. The record is for this charge alone, which needn't be the stable one. The fault is polar: in r²SCAN an electron's potential energy steps by −0.068 eV across it, as the height rises towards the cation face. So a negative guest lies 0.068 eV higher anywhere below the fault, until free carriers screen the step. Its energies are shifted to count from the crystal on the other side, with the repeated cell's own field taken out. Every method takes r²SCAN's step, so they agree more than they otherwise would. The perfect crystal has two unlike sites, and the reference is the lower, which is cubic. Far from the fault the hexagonal one lies 0.072 eV higher in r²SCAN, and that much of such a site's energy isn't the fault's doing.", "method": "r²SCAN in VASP 6.6.1, with plane waves and PAW, in a fixed periodic cell of 216 sites, in which the faults lie 23 Å apart and the guest 10.7 Å from its images. The learned potential PET-MAD, which knows no charge, relaxed 24 starts, with the guest or its neighbours pushed off each site. r²SCAN relaxed every atom, from each ideal site, shaken and without symmetry. It took the PAW files C, Si and B, and our own optimiser moved the atoms. Any Bader charges are critic2's, on VASP's grid, and any moments are within the PAW spheres. The plane waves had a cutoff of 500 eV, with Gaussian smearing of 0.01 eV, and energies are taken to zero width. The k-mesh was 2×2×1, shifted off Γ. Each final structure was run with and without spin, unless it had closed shells and a gap of over 0.4 eV, and the lower state kept. HSE06 and PBEsol repeated the main sites as single points on r²SCAN's structures, at 500 and 500 eV. The structures were scaled by 1.001 for PBEsol, which brings the pure host to that functional's own volume. HSE06 began from r²SCAN's spin, at the one k-point (¼, ¼, ¼) and with a coarser grid for the orbitals, and its energies add r²SCAN's change from those to its own mesh and grid. There is no spin–orbit coupling, and no vibration or temperature. Neighbours are listed out to 2.30 Å, or to 1.22 times the nearest one's distance if that is more. The clean fault's and the perfect crystal's values are from smaller cells, with their own meshes and cutoffs. VASP's warning BRMIX is harmless where it comes from starting a charged cell with neutral atoms' densities.", "known_errors": "No segregation energy has been checked against a measurement. Wider or longer cells moved ten guests' energies by 0.003 eV (3%) on average, and at most by 0.019. A search with about three times the starts, and harder shakes, changed one of 32 cases drawn at random by over 0.01 eV: an interstitial H, by 0.08. None of those guests had a lone pair. Any checks and tests that are quoted were made in another program, our DFT code, on like cells. On 33 cases in semiconductors, the two programs' segregation energies differed on average by 0.005 eV (2%) in r²SCAN and 0.004 (2%) in HSE06, and at most by 0.04 of 1.5 eV.", "segregation_energy_on_the_site_nearest_the_fault's_middle_eV": {"r2SCAN": 0.035, "HSE06": 0.031, "PBEsol": 0.039}, "agreement": "The methods agree on the sign. They span 0.008, or 23% of their mean size.", "lowest_site_near_the_fault": {"height_ang": 2.19, "segregation_energy_eV": {"r2SCAN": -0.059, "HSE06": -0.063, "PBEsol": -0.055}}, "sites": [{"height_ang": -0.32, "segregation_energy_eV": {"r2SCAN": 0.035, "HSE06": 0.031, "PBEsol": 0.039}, "r2SCAN": {"without_the_guest": {"stacking": "cubic", "neighbours_ang": "3 Si at 1.883, 1 Si at 1.888"}, "neighbours_ang": "3 Si at 1.903, 1 Si at 1.909", "move_off_the_site_ang": 0.0, "bader_charge_e": -2.6, "gap_on_a_mesh_that_misses_the_band_edges_eV": 2.31}}, {"height_ang": 2.19, "segregation_energy_eV": {"r2SCAN": -0.059, "HSE06": -0.063, "PBEsol": -0.055}, "r2SCAN": {"without_the_guest": {"stacking": "cubic", "neighbours_ang": "4 Si at 1.886"}, "neighbours_ang": "4 Si at 1.906", "move_off_the_site_ang": 0.0, "bader_charge_e": -2.6, "gap_on_a_mesh_that_misses_the_band_edges_eV": 2.26}}, {"height_ang": -2.83, "segregation_energy_eV": {"r2SCAN": 0.096}, "r2SCAN": {"without_the_guest": {"stacking": "cubic", "neighbours_ang": "3 Si at 1.883, 1 Si at 1.888"}, "neighbours_ang": "4 Si at 1.904", "move_off_the_site_ang": 0.0, "bader_charge_e": -2.6, "gap_on_a_mesh_that_misses_the_band_edges_eV": 2.21}}, {"height_ang": 4.72, "segregation_energy_eV": {"r2SCAN": -0.02}, "r2SCAN": {"without_the_guest": {"stacking": "hexagonal", "neighbours_ang": "3 Si at 1.884, 1 Si at 1.893"}, "neighbours_ang": "3 Si at 1.904, 1 Si at 1.918", "move_off_the_site_ang": 0.01, "bader_charge_e": -2.6, "gap_on_a_mesh_that_misses_the_band_edges_eV": 2.11}}, {"height_ang": 9.75, "role": "the reference", "stands_at_eV": 0.0, "r2SCAN": {"without_the_guest": {"stacking": "cubic", "neighbours_ang": "4 Si at 1.885"}, "neighbours_ang": "4 Si at 1.905", "move_off_the_site_ang": 0.01, "bader_charge_e": -2.6, "gap_on_a_mesh_that_misses_the_band_edges_eV": 1.98}}, {"height_ang": -10.38, "segregation_energy_eV": {"r2SCAN": 0.14}, "r2SCAN": {"without_the_guest": {"stacking": "hexagonal", "neighbours_ang": "3 Si at 1.882, 1 Si at 1.893"}, "neighbours_ang": "3 Si at 1.902, 1 Si at 1.918", "move_off_the_site_ang": 0.0, "bader_charge_e": -2.6, "gap_on_a_mesh_that_misses_the_band_edges_eV": 1.94}}], "clean_fault_r2SCAN": {"energy_mJ_per_m2": 15.2, "expansion_along_the_normal_ang": -0.001, "volume_for_each_site_ang3": 10.31}, "perfect_crystal_r2SCAN": {"space_group": "P6_3mc (186)", "unstrained_cell_to_which_the_indices_refer": {"a_ang": 3.076, "b_ang": 3.076, "c_ang": 10.071, "alpha": 90.0, "beta": 90.0, "gamma": 120.0}, "bulk_modulus_at_fixed_shape_and_sites_GPa": 228, "unstrained_gap_on_its_own_denser_mesh_eV": 2.61}, "structures_r2SCAN": {"about": "The atoms are those nearest the guest, in Å from it, with z along the fault's normal.", "cell_ang": [[9.228, -5.328, 0.0], [0.0, 10.655, 0.0], [0.0, 0.0, 22.658]], "at_a_height_of_-0.32_ang": ["B 0.000 0.000 0.000", "Si 1.555 0.898 0.630", "Si 0.000 -1.796 0.630", "Si -1.555 0.898 0.630", "Si -0.001 -0.001 -1.909", "C 1.555 2.688 0.002", "C 3.106 0.002 0.002", "C -1.551 -2.691 0.002", "C 1.550 -2.691 0.001", "C -3.106 0.002 0.001", "C -1.555 2.688 0.002", "C -1.555 0.898 2.540", "C 1.556 0.898 2.540", "C 0.001 -1.797 2.540", "C -0.001 1.791 -2.544", "C -1.552 -0.896 -2.544", "C 1.551 -0.896 -2.544"], "at_the_reference": ["B 0.000 0.000 0.000", "Si -1.556 0.899 0.631", "Si 0.000 -1.798 0.631", "Si 1.557 0.899 0.631", "Si 0.000 0.000 -1.907", "C 1.556 2.689 -0.003", "C 3.106 0.003 -0.003", "C -1.550 -2.691 -0.003", "C 1.551 -2.691 -0.003", "C -3.106 0.003 -0.003", "C -1.555 2.689 -0.003", "C -1.550 -0.895 -2.545", "C 0.000 1.790 -2.545", "C 1.551 -0.895 -2.545", "C -1.556 0.899 2.543", "C 0.001 -1.797 2.543", "C 1.557 0.899 2.543", "Si 0.000 0.000 3.118"]}, "run_times": ["r²SCAN relaxation of the perfect crystal, in VASP (8 atoms): 614 s on 16 vCPUs (AMD EPYC).", "r²SCAN relaxation of a fault, with single points of it and of the perfect crystal, in VASP, 2 runs (18 to 42 atoms): 239 to 619 s each on 32 vCPUs (AMD EPYC, Intel Xeon).", "a search of a guest's sites and forms on the learned potential PET-MAD (216 atoms): 242 s on 16 vCPUs (AMD EPYC).", "r²SCAN runs of the wide cell without a guest, in VASP, 2 runs (216 atoms): 394 to 3,154 s each on 32 vCPUs (AMD EPYC).", "r²SCAN relaxation and single point of a guest at one site, in VASP, 6 runs (216 atoms): 1,869 to 3,034 s each on 32 vCPUs (AMD EPYC, Intel Xeon).", "HSE06 single points on r²SCAN's structures, in VASP, 3 runs (216 atoms): 1,401 to 1,615 s each on 32 vCPUs (AMD EPYC).", "PBEsol search for the perfect crystal's volume, in VASP (8 atoms): 41 s on 16 vCPUs (AMD EPYC).", "PBEsol single points on r²SCAN's structures, in VASP, 3 runs (216 atoms): 183 to 227 s each on 32 vCPUs (AMD EPYC)."]}